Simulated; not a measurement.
{"film": "amorphous In–Zn oxide (In:Zn = 1:2)", "defect": "an oxygen vacancy", "series": "Oxygen vacancies in amorphous In–Zn oxide (In:Zn = 1:2), from site to site", "method": "Plane-wave PAW DFT in our DFT code, at the one k-point (¼, ¼, ¼) and at the film's own fixed lattice. r²SCAN found the structures, with the middle of a smooth cutoff at 330 eV in the searches and then at 540 eV. HSE06, DD-PBE0 and HISS are single points at those structures, at 510 eV. DD-PBE0 has 1/ε∞ = 0.249 of exact exchange, by the film's calculated ε∞, and HISS is a double range-separated hybrid. An even number of electrons was relaxed without spin, and then tested for a lower magnetic state in r²SCAN, but in the hybrids only at saddles with a narrow gap. \"HSE06, relaxed\" is no single point, but has each structure converged again in HSE06. At each charge DFT relaxed starting structures about the site, and for a full shell that stayed there a learned potential proposed more. The lowest form at the site was taken, which needn't be the lowest in the cell. Where hops were searched, it then settled, step by step, into any lower minimum that it reaches with its electrons kept, either over less than 0.2 eV or, if that minimum is no hop away, by a way no higher than its lowest hop. Values are for the settled form unless they say otherwise. A vacancy lies at that O site of the perfect film which is left over when all O are matched to those by the least movement, so it can move while trapped electrons stay on some of the same metals. An ionised one often settles at another site, and its main level then includes that move. Annealing, which wasn't done, would let an ionised one find lower sites and the glass close up further about it, and so raise its levels. A hop moves an O or H by over 1.5 Å to another site, or changes what an H is bonded to. It keeps any trapped electrons at every minimum and saddle on its way, and in r²SCAN has a barrier back of at least 0.15 eV. Its barrier is r²SCAN's highest saddle over the start, with no zero-point energy or correction for images. Where it has several, those within 0.1 eV of that one were tested too, and some lower ones, as where its prefactor is large. Its rate adds the waiting time over any of them that lengthens the wait by a quarter or more in some method. An untested one may still be the slowest. A rate is along that one way, and counts no time in any minimum but the start. A hop's end may fall further. A single hop may be undone, so these aren't the activation energies of diffusion. Climbing-image nudged elastic bands (NEBs) ran towards the likeliest neighbouring minima. A saddle was sought at each hump, and any that converged was relaxed down both sides, until saddles, or NEBs with no hump, joined the two ends, or a few rounds had run. The lowest hops found are given, with each sort of end in turn. Rates are from harmonic transition-state theory with quantum modes and no thermal expansion, times Skodje and Truhlar's tunnelling factor for a parabolic barrier. A prefactor is one saddle's rate divided by exp(−barrier/kT), so it includes the zero-point energy, which the barrier leaves out. Every method's rate has r²SCAN's prefactor, in which any other mode within 15 cm⁻¹ of zero counts as 15. The modes are the whole cell's, at the lower cutoff. Structures and charges are r²SCAN's. In, Ga and Zn count as bonded to O within 2.65, 2.35 and 2.5 Å, and to H within 2.45, 2.2 and 2.25. A bond to O is broken or made if it passes that by 0.15 Å on both sides. Coordinates are in Å from the O, the vacant site, the H or the middle of two H.", "film's_making": "The film is modelled by 7 cubic, periodic and stoichiometric cells of 156 atoms, with no surface and no hydrogen of their own. A learned potential cooled each from a melt, at 10 K/ps from 1,900 to 700 K, at no pressure. 1 more of this film's cells was dropped for beginning to crystallise. r²SCAN relaxed the cells to zero pressure, though a cube keeps a shear stress of about 1 GPa, and aged them: it put a vacancy (neutral, and +2) or a proton at each O, or a hydride beside each metal atom, relaxed, undid that and relaxed again, and kept any form that was over 0.04 eV lower with no O–O or metal–metal bond. A wider search can still find lower ones. A sputtered or ALD film isn't made so, and its structure may differ.", "known_errors": "At 34 sites r²SCAN's search was repeated with twice the effort and another seed. Of their 50 lowest barriers, 37 stayed within 0.05 eV. The rest moved by a median of 24%, and three several-fold, mostly as the defect began in another form. At the full cutoff and with opposite finite differences, 12 hops' r²SCAN prefactors moved by 0.08 of a decade (root mean square; 20%), but the harmonic approximation itself wasn't tested. Converged again in cells eight times as large, in r²SCAN at the lower cutoff, 61 barriers moved by 0.10 eV (root mean square; 12% of their mean), and most where the defect rearranges the film widely. Nine more had saddles whose filled level lay over r²SCAN's conduction edge or within 0.3 eV of it, and at least four of those ionised. Even with their electrons kept at the defect, the nine fell by 25% on average (17% in HSE06 at those structures), and two by over 75%. At the same structures, 31 r²SCAN barriers differed in VASP by 0.05 eV (root mean square; 6%). Against the RPA at the same structures, 36 barriers of defects with H were on average 12% lower in r²SCAN, and 7 to 8% in HSE06 and DD-PBE0, while HISS's scattered by 12%. For 24 of bare vacancies, the root mean square difference was 5% in HSE06 and DD-PBE0, 10% in r²SCAN and 14% in HISS. ", "lab_check": "We found no measured barrier or rate that is known to be this defect's, so these values are unchecked. Models of films' anneals and transistors' drift that were built on like calculations have missed their tests against measurements.", "cell": {"atoms": "In24 Zn48 O84", "side_Å": 12.61, "film's_density_g/cm³": 6.17}, "site": "cell 6, site 135 (InZn2), an O that was chosen at random, apart from its cell's others", "charges": [{"charge": "+2", "start": {"vacant_O_site_in_the_perfect_film,_which_isn't_the_chosen_one": {"its_metals_(and_how_many_O_each_has)": "Zn at 1.94 Å (4 O), Zn at 2.02 Å (4 O), Zn at 2.13 Å (4 O), In at 2.24 Å (5 O)", "Bader_charge_e": -1.29, "electron's_potential_energy_over_the_mean_at_O_eV": 0.06}}, "search": "32 relaxations at neighbouring places, 82 NEBs and 80 saddles, after pooling with another search in this cell", "hops": [{"hop": "the vacancy moves", "saddles_on_the_way": 2, "film's_change": {"furthest_move": "O by 2.46 Å", "move_over_0.5_Å": "4 O and 4 Zn", "bonds_broken": "1 In–O and 4 Zn–O", "bonds_made": "2 In–O and 3 Zn–O"}, "saddle": {"its_unstable_mode_moves_most": "O", "moving_O's_metals": "Zn at 1.84 Å (3 O), Zn at 1.92 Å (4 O), Zn at 1.93 Å (4 O)", "atoms_within_3.5_Å_of_the_moving_O_xyz": "O 0.00 0.00 0.00; Zn 1.62 0.34 0.82; Zn -1.35 -0.55 1.24; Zn -0.87 -0.25 -1.70; O -2.46 -0.52 -0.50; O 1.28 -0.15 2.62; O -0.70 -2.38 1.63; In -0.31 -3.06 -0.30; Zn -2.81 1.30 0.04; O 2.88 1.13 -0.25; O -0.53 -2.20 -2.17; O -0.63 0.78 -3.32", "imaginary_wavenumber_cm⁻¹": 100}, "end": {"metals_about_the_emptied_site": "Zn4"}, "end_over_the_start_eV": {"r²SCAN": 0.14, "HSE06": 0.17, "DD-PBE0": 0.17, "HISS": 0.24}, "barrier_eV": {"r²SCAN": 0.41, "HSE06": 0.42, "DD-PBE0": 0.43, "HISS": 0.45, "HSE06, relaxed": 0.41}, "barrier's_range_across_methods": {"eV": 0.04, "percent_of_their_mean": 9}, "repeats": [{"method": "Exact exchange with RPA correlation in our DFT code, on r²SCAN's orbitals, with a screening cutoff of 200 eV and at the same k-point and structures. The program warns of so coarse a mesh, but in one InGaZnO₄ cell a 2×2×2 one moved a level and two barriers by under 0.01 eV (about 1% of a barrier).", "barrier_eV": 0.51}], "zero-point_change_eV": 0.01, "rates": {"100 °C": {"prefactor_THz": 4.4, "log10_of_the_rate_per_second": {"r²SCAN": 7.1, "HSE06": 6.9, "DD-PBE0": 6.9, "HISS": 6.6, "HSE06, relaxed": 7.1}, "range_in_decades": 0.5}, "250 °C": {"prefactor_THz": 4.7, "log10_of_the_rate_per_second": {"r²SCAN": 8.7, "HSE06": 8.6, "DD-PBE0": 8.6, "HISS": 8.4, "HSE06, relaxed": 8.7}, "range_in_decades": 0.4}, "400 °C": {"prefactor_THz": 4.9, "log10_of_the_rate_per_second": {"r²SCAN": 9.6, "HSE06": 9.5, "DD-PBE0": 9.5, "HISS": 9.3, "HSE06, relaxed": 9.6}, "range_in_decades": 0.3}}, "notes": ["At the end, relaxing in HSE06 led to another structure, with a move of 1.0 Å, so that has no value."]}, {"hop": "the vacancy moves", "saddles_on_the_way": 4, "film's_change": {"furthest_move": "O by 2.71 Å", "move_over_0.5_Å": "15 O, 8 Zn and 4 In", "bonds_broken": "7 In–O and 11 Zn–O", "bonds_made": "3 In–O and 11 Zn–O"}, "saddle": {"its_unstable_mode_moves_most": "O", "moving_O's_metals": "In at 2.04 Å (4 O), Zn at 2.06 Å (5 O), In at 2.09 Å (6 O)", "atoms_within_3.5_Å_of_the_moving_O_xyz": "O 0.00 0.00 0.00; In -0.69 1.62 1.03; Zn -1.64 -0.33 -1.20; In 0.49 -2.01 0.29; Zn 1.27 1.65 -1.53; O -2.24 1.59 -0.46; O -1.04 -2.30 -1.27; O 0.47 2.83 -0.29; O -0.83 -0.11 -3.00; O 1.77 -2.19 -1.49; O 1.92 -1.84 1.96; O -1.20 -2.68 1.70", "imaginary_wavenumber_cm⁻¹": 56}, "end": {"metals_about_the_emptied_site": "In3Zn"}, "end_over_the_start_eV": {"r²SCAN": -0.05, "HSE06": -0.19, "DD-PBE0": -0.18, "HISS": -0.15, "HSE06, relaxed": -0.22}, "barrier_eV": {"r²SCAN": 0.59, "HSE06": 0.42, "DD-PBE0": 0.42, "HISS": 0.31, "HSE06, relaxed": 0.4}, "barrier's_range_across_methods": {"eV": 0.28, "percent_of_their_mean": 66}, "zero-point_change_eV": 0.03, "other_saddles_that_slow_it": [{"over_r²SCAN's_highest_eV": {"r²SCAN": -0.05, "HSE06": 0.03, "DD-PBE0": 0.03, "HISS": 0.06}, "imaginary_wavenumber_cm⁻¹": 145, "zero-point_change_eV": 0.03, "prefactor_THz": {"100 °C": 3.5, "250 °C": 4.2, "400 °C": 4.5}}], "rates": {"100 °C": {"prefactor_THz": 39.0, "log10_of_the_rate_per_second": {"r²SCAN": 5.1, "HSE06": 6.4, "DD-PBE0": 6.4, "HISS": 7.6, "HSE06, relaxed": 6.8}, "range_in_decades": 2.5}, "250 °C": {"prefactor_THz": 50.0, "log10_of_the_rate_per_second": {"r²SCAN": 7.3, "HSE06": 8.3, "DD-PBE0": 8.2, "HISS": 9.1, "HSE06, relaxed": 8.5}, "range_in_decades": 1.8}, "400 °C": {"prefactor_THz": 56.0, "log10_of_the_rate_per_second": {"r²SCAN": 8.5, "HSE06": 9.3, "DD-PBE0": 9.2, "HISS": 9.9, "HSE06, relaxed": 9.5}, "range_in_decades": 1.4}}, "notes": ["Its rates count the other saddle given too, while the barrier and the prefactor beside them are those of r²SCAN's highest alone. A height over it is from single points at both saddles, as the search left them, with spin tested only at a narrow gap. Relaxed HSE06 takes HSE06's."]}, {"hop": "the vacancy moves", "saddles_on_the_way": 4, "at_the_highest": "a rearrangement on the way", "film's_change": {"furthest_move": "O by 1.82 Å", "move_over_0.5_Å": "6 O, 7 Zn and 1 In", "bonds_broken": "5 In–O and 9 Zn–O", "bonds_made": "1 In–O and 4 Zn–O"}, "saddle": {"its_unstable_mode_moves_most": "O", "moving_O's_metals": "In at 1.99 Å (4 O), In at 2.11 Å (6 O), Zn at 2.39 Å (5 O)", "atoms_within_3.5_Å_of_the_moving_O_xyz": "O 0.00 0.00 0.00; In 0.84 0.57 -1.72; In -1.74 -0.64 1.02; Zn 1.21 0.53 1.98; Zn -1.22 2.22 -0.24; O -0.15 -0.70 2.55; In 0.80 -2.38 1.21; O 0.44 2.61 -1.32; O 2.42 -1.08 1.33; O -2.65 -1.29 -0.83; Zn -2.24 0.04 -2.26; O -2.70 1.38 1.01; O 0.93 2.38 1.93; O -0.50 -0.31 -3.18; O -1.24 -2.85 1.13", "imaginary_wavenumber_cm⁻¹": 126}, "end": {"metals_about_the_emptied_site": "InZn2"}, "end_over_the_start_eV": {"r²SCAN": 0.41, "HSE06": 0.29, "DD-PBE0": 0.29, "HISS": 0.21, "HSE06, relaxed": 0.25}, "barrier_eV": {"r²SCAN": 0.63, "HSE06": 0.49, "DD-PBE0": 0.49, "HISS": 0.4, "HSE06, relaxed": 0.47}, "barrier's_range_across_methods": {"eV": 0.23, "percent_of_their_mean": 47}, "zero-point_change_eV": 0.02, "other_saddles_that_slow_it": [{"over_r²SCAN's_highest_eV": {"r²SCAN": -0.09, "HSE06": -0.04, "DD-PBE0": -0.04, "HISS": -0.03}, "imaginary_wavenumber_cm⁻¹": 145, "zero-point_change_eV": 0.03, "prefactor_THz": {"100 °C": 3.5, "250 °C": 4.2, "400 °C": 4.5}}], "rates": {"100 °C": {"prefactor_THz": 90.0, "log10_of_the_rate_per_second": {"r²SCAN": 5.0, "HSE06": 6.4, "DD-PBE0": 6.4, "HISS": 7.5, "HSE06, relaxed": 6.7}, "range_in_decades": 2.5}, "250 °C": {"prefactor_THz": 110.0, "log10_of_the_rate_per_second": {"r²SCAN": 7.3, "HSE06": 8.2, "DD-PBE0": 8.2, "HISS": 9.0, "HSE06, relaxed": 8.4}, "range_in_decades": 1.7}, "400 °C": {"prefactor_THz": 120.0, "log10_of_the_rate_per_second": {"r²SCAN": 8.5, "HSE06": 9.2, "DD-PBE0": 9.2, "HISS": 9.9, "HSE06, relaxed": 9.4}, "range_in_decades": 1.3}}, "notes": ["Its rates count the other saddle given too, while the barrier and the prefactor beside them are those of r²SCAN's highest alone. A height over it is from single points at both saddles, as the search left them, with spin tested only at a narrow gap. Relaxed HSE06 takes HSE06's."]}]}, {"charge": "0", "start": {"vacant_O_site_in_the_perfect_film": {"its_metals_(and_how_many_O_each_has)": "Zn at 1.88 Å (4 O), Zn at 1.90 Å (4 O), In at 2.07 Å (5 O)", "Bader_charge_e": -1.26, "electron's_potential_energy_over_the_mean_at_O_eV": 0.02}, "trapped_electrons": {"of_the_highest_filled_level": "Zn with 3 O has 12% (and gains 0.42 e), Zn with 3 O has 11% (and gains 0.38 e), In with 4 O has 8% (and gains 0.41 e)", "closest_of_those_metals": "Zn–Zn at 2.65 Å, against 3.05 in the perfect film"}}, "search": "12 relaxations at neighbouring places, 15 NEBs and 13 saddles", "ionising": "It can give electrons to the conduction band. In r²SCAN the lowest such way found has its top 0.80 eV over the start. That is only an upper bound, and has no rate, since the band lies well over its true edge at this k-point. That way is lower than any hop that was found at this charge, so in r²SCAN it would probably ionise first.", "hops": [{"hop": "the vacancy moves", "saddles_on_the_way": 1, "film's_change": {"furthest_move": "O by 3.31 Å", "move_over_0.5_Å": "1 O", "bonds_broken": "1 In–O and 2 Zn–O", "bonds_made": "2 Zn–O"}, "saddle": {"its_unstable_mode_moves_most": "O", "moving_O's_metals": "Zn at 1.89 Å (4 O), In at 2.02 Å (4 O), Zn at 2.21 Å (4 O)", "atoms_within_3.5_Å_of_the_moving_O_xyz": "O 0.00 0.00 0.00; Zn -1.17 -0.62 1.36; In 1.65 -1.08 -0.41; Zn -0.10 0.60 -2.12; O -2.42 0.94 1.14; Zn -1.99 2.02 -0.42; O 2.06 0.34 -1.96; O -0.57 2.39 -1.52; O 1.52 -2.39 1.14; Zn 2.47 1.11 1.83", "imaginary_wavenumber_cm⁻¹": 74}, "end": {"trapped_electrons": {"of_the_highest_filled_level": "In with 4 O has 18% (and gains 0.66 e), Zn with 3 O has 17% (and gains 0.43 e)", "closest_of_those_metals": "In–Zn at 2.81 Å, against 3.49 in the perfect film"}, "metals_about_the_emptied_site": "In2Zn2"}, "end_over_the_start_eV": {"r²SCAN": 0.33, "HSE06": 0.27, "DD-PBE0": 0.27, "HISS": 0.2, "HSE06, relaxed": 0.28}, "barrier_eV": {"r²SCAN": 1.36, "HSE06": 1.31, "DD-PBE0": 1.32, "HISS": 1.35}, "barrier's_range_across_methods": {"eV": 0.05, "percent_of_their_mean": 3}, "repeats": [{"method": "Exact exchange with RPA correlation in our DFT code, on r²SCAN's orbitals, with a screening cutoff of 200 eV and at the same k-point and structures. The program warns of so coarse a mesh, but in one InGaZnO₄ cell a 2×2×2 one moved a level and two barriers by under 0.01 eV (about 1% of a barrier).", "barrier_eV": 1.29}], "zero-point_change_eV": 0.01, "rates": {"100 °C": {"prefactor_THz": 26.0, "log10_of_the_rate_per_second": {"r²SCAN": -4.9, "HSE06": -4.3, "DD-PBE0": -4.5, "HISS": -4.8}, "range_in_decades": 0.6}, "250 °C": {"prefactor_THz": 32.0, "log10_of_the_rate_per_second": {"r²SCAN": 0.4, "HSE06": 0.9, "DD-PBE0": 0.7, "HISS": 0.5}, "range_in_decades": 0.4}, "400 °C": {"prefactor_THz": 35.0, "log10_of_the_rate_per_second": {"r²SCAN": 3.4, "HSE06": 3.7, "DD-PBE0": 3.6, "HISS": 3.5}, "range_in_decades": 0.3}}, "notes": ["At the saddle, a run in relaxed HSE06 failed."]}]}], "note_on_the_runs": "A run of rough relaxations has up to four, with the time of all and the steps of the longest.", "run_times": ["rough r²SCAN relaxations of a search, in our DFT code, 9 runs (155 atoms): 116 to 248 s each on 8 vCPUs (AMD EPYC).", "rough r²SCAN bands, with their saddles and descents, in our DFT code, 96 runs (155 atoms): 63 to 3,386 s each on 8 vCPUs (AMD EPYC, AMD EPYC 9755, Intel Xeon).", "rough r²SCAN relaxations of a search, in our DFT code, 3 runs (155 atoms): 314 to 805 s each on 4 vCPUs (AMD EPYC, Intel Xeon).", "rough r²SCAN bands, with their saddles and descents, in our DFT code (155 atoms): 865 s on 4 vCPUs (AMD EPYC).", "a rough r²SCAN saddle and its descents, in our DFT code, 6 runs (155 atoms): 245 to 451 s each on 4 vCPUs (AMD EPYC, AMD EPYC 9755, Intel Xeon).", "r²SCAN saddle search and single point, in our DFT code, 4 runs (155 atoms): 181 to 697 s each on 8 vCPUs (AMD EPYC, AMD EPYC 9755, Intel Xeon).", "single points in HSE06, DD-PBE0, HISS, with the search for lower states, in our DFT code, 8 runs (155 atoms): 35 to 101 s each on one H100.", "HSE06 saddle search and single point, in our DFT code, 3 runs (155 atoms): 25 to 41 s each on one H100.", "r²SCAN relaxation and single point, in our DFT code, 5 runs (155 atoms): 144 to 274 s each on 8 vCPUs (AMD EPYC, Intel Xeon).", "HSE06 relaxation and single point, in our DFT code, 4 runs (155 atoms): 21 to 29 s each on one H100.", "the whole cell's rough r²SCAN force constants, by finite differences, in our DFT code, 9 runs (155 atoms): 147 to 180 s each on one H100.", "single point with r²SCAN, then the RPA, in our DFT code, 4 runs (155 atoms): 79 to 89 s each on one H100.", "single points in r²SCAN, HSE06, DD-PBE0, HISS, with the search for lower states, in our DFT code, 6 runs (155 atoms): 39 to 59 s each on one H100."]}